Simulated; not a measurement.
{"formula": "RaBPO5", "space_group": "P3_221", "property": "effective masses", "method": {"name": "r²SCAN without spin–orbit coupling or phonons, as the bare bands' conductivity masses, averaged over each edge's carriers at 300 K", "program": "The DFT code and BoltzTraP2 26.3.1", "known_error": "In our tests against HSE06 with spin–orbit coupling, r²SCAN's mean masses were 8% off for the electrons of 12 semiconductors and 13% off for the holes of nine, which were mostly too light."}, "notes": ["A carrier's mass is the harmonic mean over directions.", "The distance to the next band is the least at one k-point, among the states within 0.1 eV of the edge.", "The remaining notes are on the crystal's structure and ground state.", "Nearly all the compounds of Ra from which the hull is built are copies of like elements' compounds, so a missing competing phase is likelier than usual.", "The gap in r²SCAN is typically 20 to 30% too narrow, by our tests."], "values": {"electron_mass_mₑ": 0.44, "electron_masses_by_direction_mₑ": {"in the ab plane": 0.44, "along c": 0.45}, "electron_density_of_states_mass_mₑ": 0.44, "effective_density_of_conduction_states_at_300_K_per_cm3": 7.3e+18, "conduction_bottom_at": "Γ", "distance_to_the_next_conduction_band_eV": 1.32, "hole_mass_mₑ": 2.8, "hole_masses_by_direction_mₑ": {"in the ab plane": 5.6, "along c": 1.4}, "hole_density_of_states_mass_mₑ": 2.7, "effective_density_of_valence_states_at_300_K_per_cm3": 1.1e+20, "valence_top_at": "Γ", "distance_to_the_next_valence_band_eV": 0.29}, "structure": {"cell": {"a": 7.271, "c": 7.092}, "sites": [["Ra", "3a", 0.3961, 0, "2/3"], ["B", "3a", 0.91, 0, "2/3"], ["P", "3b", 0.3813, 0, "1/6"], ["O", "3b", 0.9609, 0, "1/6"], ["O", "6c", 0.1336, 0.3137, 0.9643], ["O", "6c", 0.1462, 0.5621, 0.7075]], "relaxed_in": "r²SCAN", "starting_structure": "a guess, made by putting other elements into another crystal's structure, with its cell estimated from like compounds, by learned potentials and a fit to DFT's volumes"}, "ground_state": {"method": "r²SCAN", "program": "dft", "energy_above_hull_meV_per_atom": 0, "magnetic_order": "none"}, "run_times": {"this_property": ["r²SCAN single point with band energies, 5 runs (24 atoms, 48 k-points): from 19 s (bands at 27 k-points) to 2.6 min (bands at 320 k-points) on 16 vCPUs, summing to 4.8 min.", "r²SCAN single point with band energies (24 atoms, 48 k-points, bands at 3 k-points): 45 s on 4 vCPUs (Intel Xeon).", "BoltzTraP2, band interpolation and Boltzmann transport (24 atoms, 4 bands, 194 irreducible k-points): 6 s on 4 vCPUs (Intel Xeon).", "Together these used 80 vCPU-minutes."]}}